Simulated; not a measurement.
{"reaction": "CuI + AlH(CH3)2 → CuH + Al(CH3)2I", "what": "Exchange of ligands in the gas: I on Cu changes places with H on the Al of AlH(CH3)2.", "about": "One reaction of two uncharged molecules in the gas. The first is a precursor for atomic layer or chemical vapour deposition, a fragment of one or the product of its earlier exchanges, and the other a co-reactant, etchant, by-product or radical that it may meet. Such reactions run where doses overlap, and are only analogues of those on a surface. The reaction was listed by rule, so the same pair may react faster in another way, and its molecules may never have been made. Each is taken as a monomer, though some, such as BH3 and many of Al's, dimerise. Formulas show which atoms are joined, and no multiple bonds.", "method": {"program": "PySCF 2.15.1, in Gaussian basis sets with density fitting. Elements beyond Kr have scalar-relativistic core potentials, and lighter ones no relativity.", "search": "The learned potential OrbMol-v2 searched each molecule's shapes, conformers and spins. It sought the path from random guesses with the bonds half made, and by drawing the free molecules together, and followed each saddle down on both sides. Isomers of one complex are taken to interconvert freely.", "structures": "The lowest few forms of each molecule and the lowest path's saddles were relaxed in ωB97X-D3(BJ), in def2-TZVP with def2-SVP on C and H. So were that path's intermediates, and the reactants' complex and the deepest one where the potential binds them by over 34 kJ/mol, in one whole spin. That functional also gave the harmonic vibrations (by finite differences), the dipoles, the Mayer bond orders and the Hirshfeld charges, whose free atoms are spherical, spin-restricted Hartree–Fock ones.", "energies": "Single points on those structures in def2-TZVPD, with no counterpoise correction. ωB97M-V is the main method, and each molecule has the spin that is lowest in it. Open shells are unrestricted, and so is a singlet saddle, pair's complex or molecule with a partly filled d shell, where ωB97X-D3(BJ) finds that lower. Those states were tested for stability only in that functional, from which the others start. The d⁰ molecules of Cr, Ru and Os were tested too, unless a doubt says otherwise, but are taken as open shells only where all four functionals prefer that by 8 kJ/mol or more, since exact exchange favours it. Other singlet molecules are restricted and untested. r²SCAN has no exact exchange, and usually puts barriers too low. Spin–orbit coupling is left out, but for the levels of free O, OH and halogen atoms, which are from separate first-order PBE0 runs in our DFT code.", "CCSD(T)": "On restricted Hartree–Fock orbitals with a frozen core, in def2-TZVPP, plus MP2's change on going to def2-QZVPP. It isn't extrapolated to a complete basis. Transition metals' outer s and p shells, and the d shells of Ga to Br and In to I, are correlated in these valence bases with no counterpoise correction, which overbinds their saddles and complexes (by up to 26 kJ/mol, or 39%, in a few tests in MP2).", "thermal_terms": "Ideal gases at 1 bar, of rigid rotors with unscaled harmonic vibrations, each in one conformer. The entropy of modes under about 100 cm⁻¹ is damped by Grimme's formula. All the methods share these terms.", "rates": "Transition-state theory from the free reactants over each saddle, with Eckart's tunnelling. That is in series with their meeting, as hard spheres 5 Å across, and with the products' parting, by detailed balance with such a meeting (or for a single product, with its falling apart at kT/h). They're forward rates, in the limit of high pressure, with any complex in a steady state. An error of 10 kJ/mol changes one eightfold at 300 °C. The shared entropies' error can be tenfold too, and isn't in the spread."}, "known_errors": ["Against measurements on small molecules, ωB97M-V missed three of our five marks. Its reaction enthalpies are off by 7 kJ/mol on average (8%) in 27 cases with no transition metal, which passed, and by 20 (24%) in 14 with one, which missed. Its 16 rates of abstraction are off threefold on average, which passed. Its 12 other rates are off twentyfold, and their changes between like cases by 106%, which missed. The worst are its only two of transition metals: Ti(NMe2)4 with NH3 is ten million times too slow, for no known reason, and Fe(CO)4 with H2, which changes spin, 20,000 times too fast. Its 20 activation energies are off by 7 kJ/mol (42%), which missed. In that order CCSD(T), which lacks that Ti case, is off by 6%, 16%, elevenfold, eightfold and 21%. Four more cases have no calculated rate. Nearly all the rates are of silanes and germanes, and none is of Mo, W, Ru, Rh or Ir, nor of an exchange between centres, a silylation, an addition to an oxo or a transfer of O.", "In 47 random cases with a rate, most of them small, a separate search from other random starts gave one over ten times higher in 1 (2%), by 300,000 times, and over ten times lower in 2.", "DFT refines only the potential's lowest saddle for a stage, unless that fails. "], "molecules": {"CuI": {"spin": "singlet", "reacting_bonds": ["Cu–I 2.37 Å, order 1.04"], "charges_e": ["Cu +0.36"], "dipole_D": 5.15, "symmetry_number": 1}, "AlH(CH3)2": {"spin": "singlet", "reacting_bonds": ["Al–H 1.59 Å, order 0.94"], "charges_e": ["Al +0.55"], "dipole_D": 0.75, "symmetry_number": 2}, "CuH": {"spin": "singlet", "reacting_bonds": ["Cu–H 1.49 Å, order 1.02"], "charges_e": ["Cu +0.20"], "dipole_D": 3.02, "symmetry_number": 1}, "Al(CH3)2I": {"spin": "singlet", "reacting_bonds": ["Al–I 2.47 Å, order 1.13"], "charges_e": ["Al +0.53"], "dipole_D": 2.25, "symmetry_number": 2}}, "reaction_enthalpy_at_298_K_kJ_mol": {"ωB97M-V": 3.5, "PW6B95-D3(BJ)": 4.6, "PBE0-D3(BJ)": 0.4, "r²SCAN-D4": -8.9, "CCSD(T)": -0.6, "range": "13.5 kJ/mol, of values near zero", "signs": "differ"}, "of_which_zero_point_kJ_mol": -3.5, "reaction_entropy_at_298_K_J_mol_K": -8.8, "ωB97M-V_reaction_free_energy_at_1_bar_kJ_mol": {"100 °C": 6.8, "200 °C": 7.8, "300 °C": 8.8, "400 °C": 9.7}, "paths": [{"whole_spin": "singlet", "tries": 64, "path": "The lowest found. A lower one may exist.", "stages": [{"no_barrier": "On the potential the free reactants can fall together into an intermediate with both the old and the new bonds with no barrier. ωB97X-D3(BJ) single points at 21 places on that approach, from +1 to -199 kJ/mol over those molecules in their lowest spins, show none over 4 kJ/mol, though one between two of them wouldn't show, and that functional and basis tend to bind more than ωB97M-V does."}, {"no_barrier": "On the potential the free products can fall together into an intermediate with both the old and the new bonds with no barrier. ωB97X-D3(BJ) single points at 23 places on that approach, from +2 to -210 kJ/mol over those molecules in their lowest spins, show none over 4 kJ/mol, though one between two of them wouldn't show, and that functional and basis tend to bind more than ωB97M-V does."}], "lowest_complexes_found": [{"what": "an intermediate with both the old and the new bonds", "enthalpy_over_the_free_reactants_at_298_K_kJ_mol": {"ωB97M-V": -160.7, "PW6B95-D3(BJ)": -163.8, "PBE0-D3(BJ)": -168.7, "r²SCAN-D4": -182.6, "range": "21.9 kJ/mol, 13% of their mean size", "signs": "agree"}, "entropy_at_298_K_J_mol_K": -156.4, "parting": ["Cu–I 2.46 Å, order 0.71", "Al–H 1.83 Å, order 0.44"], "forming": ["Cu–H 1.60 Å, order 0.53", "Al–I 2.77 Å, order 0.49"], "other_bonds_between_the_two": ["Cu–Al 2.44 Å, order 0.36"], "charge_on_the_first_reactants_atoms_e": 0.16}, {"what": "the reactants' complex", "enthalpy_over_the_free_reactants_at_298_K_kJ_mol": {"ωB97M-V": -126.7, "PW6B95-D3(BJ)": -131.1, "PBE0-D3(BJ)": -134.8, "r²SCAN-D4": -152.5, "range": "25.8 kJ/mol, 19% of their mean size", "signs": "agree"}, "entropy_at_298_K_J_mol_K": -154.5, "parting": ["Cu–I 2.44 Å, order 0.77", "Al–H 1.58 Å, order 0.95"], "forming": ["Cu–H 3.38 Å, order 0.00", "Al–I 2.79 Å, order 0.47"], "other_bonds_between_the_two": ["Cu–Al 2.37 Å, order 0.31", "Cu–C 2.01 Å, order 0.64"], "charge_on_the_first_reactants_atoms_e": 0.18}]}], "rates": {"no_saddle": "The methods enter only by the reaction's free energy, so their agreement says nothing of the rate's error.", "°C": [100, 200, 300, 400], "log10_rate_constant_cm3_per_molecule_and_s": {"ωB97M-V": [-10.5, -10.4, -10.3, -10.2], "PW6B95-D3(BJ)": [-10.6, -10.5, -10.4, -10.3], "PBE0-D3(BJ)": [-10.1, -10.1, -10.0, -10.0], "r²SCAN-D4": [-9.5, -9.6, -9.6, -9.6], "CCSD(T)": [-10.0, -10.0, -10.0, -9.9], "range": [1.1, 0.9, 0.8, 0.7]}, "ωB97M-V_log10_chance_per_collision": [-1.0, -0.9, -0.9, -0.8], "ωB97M-V_limited_at_300_°C_by": "the products' parting, so this is only a ceiling, and the need to line up can make the real rate far lower"}, "doubts": ["Some of these results are doubtful; see the notes after them."], "notes_on_the_results": {"doubts": ["At 100 °C and 1 bar a complex's free energy in ωB97M-V is 102 kJ/mol under both the free reactants' and the products'. So once collisions have cooled it the pair can be held there, and the products may come far more slowly than this rate, which counts only free reactants."]}, "run_times": ["search over shapes, conformers and spins, with the learned potential OrbMol-v2, 4 runs (2 to 10 atoms): 10 to 20 s each on 4 vCPUs (AMD EPYC).", "ωB97X-D3(BJ) relaxations and vibrations, and single points in four functionals, in PySCF, 2 runs (2 atoms): 14 to 67 s each on 16 vCPUs (AMD EPYC).", "ωB97X-D3(BJ) relaxations and vibrations, and single points in four functionals, in PySCF, 2 runs (10 atoms): 106 to 277 s each on 4 vCPUs (AMD EPYC).", "search for a reaction's path, with the learned potential OrbMol-v2 (12 atoms): 214 s on 16 vCPUs (AMD EPYC).", "ωB97X-D3(BJ) single points along a path, in PySCF, 2 runs (12 atoms): 309 to 336 s each on 8 vCPUs (AMD EPYC).", "ωB97X-D3(BJ) relaxation of a complex, its vibrations, and single points in four functionals, in PySCF, 2 runs (12 atoms): 589 to 601 s each on 8 vCPUs (AMD EPYC).", "CCSD(T) in a triple-zeta basis, and MP2 in that and a quadruple-zeta one, in PySCF, 3 runs (2 to 10 atoms): 11 to 158 s each on 4 vCPUs (AMD EPYC).", "CCSD(T) in a triple-zeta basis, and MP2 in that and a quadruple-zeta one, in PySCF (10 atoms): 258 s on 8 vCPUs (AMD EPYC)."]}